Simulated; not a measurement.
{"series": "Competing phases: perovskite SrTiO₃ with 6 M for Sr and 6 Zr for Ti in 8 formula units, with its cations in a quasi-random order, stress-free", "what_changes": "M", "about": "These values are gathered from the members' own records, and the series may have further members that aren't given here. A pair of members is compared in the methods that have both. The methods disagree on it if two put it in opposite orders, each by more than any stated margin, and it's otherwise too close to tell if one is within that margin. Signs are counted likewise. A percentage is null where the mean size is within the margin. Agreement between methods doesn't show that they're right.", "quantities": [{"quantity": "its energy over the compounds into which it could split, in meV per formula unit", "methods_and_checks": ["DFT in VASP at 0 K, in small ordered cells, from structures that the learned potential PET-MAD proposed. Each functional has its own relaxations, but for HSE06, which is on the r²SCAN+rVV10 structures. For such cells it has no check against measurements. A doped cell is one arrangement in one shape of cell, either of which can decide the sign of a change."], "members": [{"member": "Ba", "note": "As the cell repeats, its remaining Sr and Ti atoms form endless rows of sites under 4 Å apart.", "r²SCAN+rVV10": 121.1, "PBEsol": 98.6, "LDA": 109.3, "HSE06": 112.6}, {"member": "Ca", "note": "As the cell repeats, its remaining Sr and Ti atoms form endless rows of sites under 4 Å apart. ", "r²SCAN+rVV10": 110.1, "PBEsol": 97.6, "LDA": 109.9, "HSE06": 99.9}], "agreement": {"margin": 1.5, "all methods": {"on_each_member's_sign": {"agree": 2, "disagree": 0}, "on_each_pair's_order": {"agree": 0, "disagree": 0, "too_close_to_tell": 1}}, "PBEsol against r²SCAN+rVV10": {"on_each_member's_sign": {"agree": 2, "disagree": 0}, "on_each_pair's_order": {"agree": 0, "disagree": 0, "too_close_to_tell": 1}, "mean_difference": -17.5, "mean_absolute_difference_as_percent_of_the_mean_size": 15.1, "mean_absolute_difference_in_changes_between_members_as_percent_of_their_mean_size": 90.9}, "LDA against r²SCAN+rVV10": {"on_each_member's_sign": {"agree": 2, "disagree": 0}, "on_each_pair's_order": {"agree": 0, "disagree": 0, "too_close_to_tell": 1}, "mean_difference": -6.0, "mean_absolute_difference_as_percent_of_the_mean_size": 5.2, "mean_absolute_difference_in_changes_between_members_as_percent_of_their_mean_size": 105.5}, "HSE06 against r²SCAN+rVV10": {"on_each_member's_sign": {"agree": 2, "disagree": 0}, "on_each_pair's_order": {"agree": 1, "disagree": 0}, "mean_difference": -9.35, "mean_absolute_difference_as_percent_of_the_mean_size": 8.1, "mean_absolute_difference_in_changes_between_members_as_percent_of_their_mean_size": 15.5}}}]}